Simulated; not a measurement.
{"material": "P4₂/nmc Zn₃P₂(101) on R-3m GaGeTe(0001)", "family": "junctions of semiconductors and insulators", "design": {"substrate": "GaGeTe", "film": "Zn3P2", "fit": 1}, "method": "One abrupt interface between two stoichiometric slabs in vacuum, at 0 K, with the film strained to the substrate. Indices are on the axes of each space group's standard setting. Each crystal was relaxed beforehand in r²SCAN+rVV10 in VASP. The learned potential PET-MAD ranked its faces and endings, and with D3 chose the arrangement, and but for magnetic metals and some other magnets set the film's thinning and inner displacements and each slab's far face, which DFT holds as they are. r²SCAN+rVV10 in our DFT code (PAW, 480 eV, dipole correction) relaxed up to 6 Å on each side of the interface, and the same atoms of each slab alone, for up to three pairs of endings. The values are those of the pair with the highest work of separation less the cost of its two cuts, which is the potential's less what the bare slabs gain in DFT. Band edges are those of the unstrained bulk crystals in HSE06, plus any spin–orbit shift from r²SCAN in VASP, lined up by the atoms' potentials in each slab's middle, and followed to the interface along any field there.", "check_against_measurements": {"summary": "The valence offsets were compared with published measurements on 103 pairs, whatever face was measured, and the conduction offsets on 40, many of them derived from measured gaps. They were 0.91 and 0.93 eV off (root mean square). Half of the valence offsets were within 0.38 eV, but 19 missed by over 1 eV, and the worst by 3.9 eV. Sorted afterwards, those with a face that is said to be made neutral by a partly filled plane, or with a warning of a field, did no better than predicting no change, and those with a gap of over 6 eV were about 1.2 eV off. The work and the dipole are unchecked. About a fifth of the library was added after this comparison: most of its magnets, ordered alloys and semimetals, every crystal of over 24 atoms, and those with Pr, Nd or a noble gas.", "properties": {"valence offset": {"bar": "missed, with a mean error in a change of 0.92 eV, against a bar of 0.35 and 1.76 for predicting no change", "least_change_taken_as_resolved": "0.95 eV"}, "conduction offset": {"bar": "missed, with a mean error in a change of 0.70 eV, against a bar of 0.35 and 1.42 for predicting no change", "least_change_taken_as_resolved": "0.95 eV"}}}, "known_limit": "Our DFT code often warns that a k-mesh, which is shifted off Γ, lacks the crystal's symmetry. For 107 bulk crystals with that warning, the HSE06 gaps were within 0.1 eV of VASP's. Its effect on the slabs is untested.", "warnings": ["Spin–orbit coupling may close or invert GaGeTe's gap, which these edges don't allow for, so they may be out by a few tenths of an eV.", "Only those faces of Zn₃P₂ that have small cells were tried, so it may have one of lower energy.", "Nothing tests how far the two crystals would react in time, or whether this interface could be grown. Other faces, endings or oxygen contents can give very different values."], "caution": "Some of these results are doubtful; see the notes after them.", "substrate": {"formula": "GaGeTe", "space_group": "R-3m", "lattice_lengths_A": [4.054, 4.054, 35.182], "face": "(0001)", "cells_in_the_ending": 1, "outer_planes_before_relaxing": "Te, Ga at 1.3 Å", "on_the_relaxed_bare_face": "each element's outermost atom lies at a depth of 0.0 Å for Te, 1.3 Å for Ga and 3.7 Å for Ge", "hse06_gap_eV": 0.8, "r2scan_rvv10_gap_without_spin_orbit_coupling_eV": 0.51, "spin_orbit_coupling_included": true, "bare_ionisation_energy_eV": 4.62, "bare_electron_affinity_eV": 3.82}, "film": {"formula": "Zn3P2", "space_group": "P4_2/nmc", "lattice_lengths_A": [7.996, 7.996, 11.306], "face": "(101)", "cells_in_the_ending": 1, "outer_planes_before_relaxing": "Zn₃, Zn₄ at 0.4 Å, P₈ at 1.0 Å, Zn₅ at 1.9 Å", "on_the_relaxed_bare_face": "each element's outermost atom lies at a depth of 0.0 Å for Zn and 0.4 Å for P", "note": "The lattice lengths are the unstrained crystal's, and the bare levels the strained film's.", "hse06_gap_eV": 1.17, "r2scan_rvv10_gap_without_spin_orbit_coupling_eV": 0.67, "spin_orbit_coupling_included": true, "bare_ionisation_energy_eV": 4.81, "bare_electron_affinity_eV": 3.64}, "fit": "1 cell of Zn₃P₂(101) on 8 of GaGeTe(0001), with [010] along [1-210], in 113.9 Å² and 256 atoms; the film is strained by +1.4% and +1.4% in the plane and −0.7% along its normal", "values": {"valence_offset_eV": 0.52, "conduction_offset_eV": 0.89, "work_of_separation_J_per_m2": 0.39, "shortest_distance_across_A": 2.8, "interface_dipole_eV": 0.71, "alignment": "staggered (type II), with the lower conduction edge in GaGeTe and the higher valence edge in Zn₃P₂"}, "standard_errors": {"valence_offset_eV": 0.2, "conduction_offset_eV": 0.2, "interface_dipole_eV": 0.23, "shortest_distance_across_A": 0.01}, "definitions": {"valence_offset_eV": "The film's valence edge less the substrate's.", "conduction_offset_eV": "The film's conduction edge less the substrate's.", "work_of_separation_J_per_m2": "The energy to part the interface into two relaxed slabs, with the film still strained.", "shortest_distance_across_A": "The shortest distance between an atom of the substrate and one of the film.", "interface_dipole_eV": "How far joining raises the film's levels against the substrate's, from where a common vacuum level puts them.", "standard_errors": "Rough allowances for tied endings, a field in a slab, charge in r²SCAN's bands or a semimetal's gap on the k-mesh. They aren't statistical, and leave out the method's own error."}, "search": ["the learned potential PET-MAD, with D3's dispersion, relaxed 32 placings of 2 pairs of endings, and has a work of separation of 0.49 J/m² for this one", "GaGeTe ends, before relaxing and in one cell of its face, in Te, Ga at 1.3 Å", "Zn₃P₂ ends, before relaxing and in one cell of its face, in Zn₃, Zn₄ at 0.4 Å, P₈ at 1.0 Å, Zn₅ at 1.9 Å"], "other_endings": ["in the same DFT with Zn₃P₂ ending in Zn₅, P₈ at 1.0 Å, Zn₄ at 1.6 Å, Zn₃ at 1.9 Å, which ranks 0.00 J/m² behind: valence offset +0.60 eV, conduction offset +0.97 eV, dipole +0.49 eV and work of separation 0.39 J/m², with a bare ionisation energy of 4.51 eV for Zn₃P₂ and Zn–Te nearest across (its joined cell's furthest atom, of Zn, moved 0.77 Å; less sure, for charge in r²SCAN's own bands)", "another pair of endings ties with the first, in this ranking or in the potential's alone, so its values could have come first"], "bonding": "shortest distance across 2.80 Å (Zn–Te, the film's atom first); contacts within 1.17 times their covalent radii and 0.7 Å of both atoms' shortest: Zn–Te 2.6 per nm² at 2.80–3.00 Å", "structure": {"cell_A": [[8.108, 0.0, 0.0], [0.0, 14.043, 0.0], [0.0, 0.0, 60.48]], "symbols": "Te Ga Ge Ge Ga Te Te Ga Ge Ge Ga Te Te Ga Ge Ge Ga Te Te Ga Ge Ge Ga Te Te Ga Ge Ge Ga Te Te Ga Ge Ge Ga Te Te Ga Ge Ge Ga Te Te Ga Ge Ge Ga Te Te Ga Ge Ge Ga Te Te Ga Ge Ge Ga Te Te Ga Ge Ge Ga Te Te Ga Ge Ge Ga Te Te Ga Ge Ge Ga Te Te Ga Ge Ge Ga Te Te Ga Ge Ge Ga Te Te Ga Ge Ge Ga Te Zn Zn Zn Zn Zn Zn Zn P P P P P P P P Zn Zn Zn Zn Zn Zn Zn Zn Zn Zn P P P P P P P P Zn Zn Zn Zn Zn Zn Zn Zn Zn Zn Zn Zn Zn Zn P P P P P P P P Zn Zn Zn Zn Zn Zn Zn Zn Zn Zn P P P P P P P P Zn Zn Zn Zn Zn Zn Zn Zn Zn Zn Zn Zn Zn Zn P P P P P P P P Zn Zn Zn Zn Zn Zn Zn Zn Zn Zn P P P P P P P P Zn Zn Zn Zn Zn Zn Zn Zn Zn Zn Zn Zn Zn Zn P P P P P P P P Zn Zn Zn Zn Zn Zn Zn Zn Zn Zn P P P P P P P P Zn Zn Zn Zn Zn Zn Zn", "substrate_atoms": 96, "positions_from_the_learned_potential_A": [[0.01, 0.0, 6.96], [2.03, 1.17, 8.22], [2.03, 1.17, 10.64], [0.0, 2.34, 11.46], [8.11, 2.34, 13.88], [2.03, 3.51, 15.14], [0.0, 2.34, 18.71], [6.08, 3.51, 19.97], [2.03, 3.51, 22.39], [2.03, 1.18, 23.19], [2.03, 1.22, 25.61], [8.1, 2.34, 26.89], [4.06, 0.0, 6.96], [6.09, 1.17, 8.22], [6.08, 1.17, 10.64], [4.05, 2.34, 11.46], [4.05, 2.34, 13.88], [6.08, 3.51, 15.14], [4.05, 2.34, 18.71], [2.03, 3.51, 19.97], [6.08, 3.51, 22.39], [6.08, 1.17, 23.21], [6.08, 1.12, 25.64], [4.06, 2.34, 26.89], [2.03, 3.51, 6.96], [4.06, 4.68, 8.22], [4.05, 4.68, 10.64], [2.03, 5.85, 11.46], [2.03, 5.85, 13.88], [4.05, 7.02, 15.14], [2.03, 5.85, 18.71], [-0.0, 7.02, 19.97], [4.05, 7.02, 22.39], [4.05, 4.68, 23.2], [4.05, 4.68, 25.62], [2.03, 5.86, 26.9], [0.01, 7.02, 6.96], [2.03, 8.19, 8.22], [2.03, 8.19, 10.64], [0.0, 9.36, 11.46], [8.11, 9.36, 13.88], [2.03, 10.53, 15.14], [0.0, 9.36, 18.71], [6.08, 10.53, 19.97], [2.03, 10.53, 22.39], [2.03, 8.19, 23.19], [2.03, 8.18, 25.61], [0.0, 9.36, 26.86], [6.09, 3.51, 6.96], [0.01, 4.68, 8.22], [0.0, 4.68, 10.64], [6.08, 5.85, 11.46], [6.08, 5.85, 13.88], [8.11, 7.02, 15.14], [6.08, 5.85, 18.71], [4.05, 7.02, 19.97], [8.11, 7.02, 22.39], [8.11, 4.68, 23.2], [0.0, 4.68, 25.62], [6.08, 5.84, 26.89], [4.06, 7.02, 6.96], [6.09, 8.19, 8.22], [6.08, 8.19, 10.64], [4.05, 9.36, 11.46], [4.05, 9.36, 13.88], [6.08, 10.53, 15.14], [4.05, 9.36, 18.71], [2.03, 10.53, 19.97], [6.08, 10.53, 22.39], [6.08, 8.19, 23.19], [6.08, 8.17, 25.62], [4.06, 9.36, 26.86], [2.03, 10.53, 6.96], [4.06, 11.71, 8.22], [4.05, 11.7, 10.64], [2.03, 12.87, 11.46], [2.03, 12.87, 13.88], [4.05, 14.04, 15.14], [2.03, 12.87, 18.71], [-0.0, 14.04, 19.97], [4.05, 14.04, 22.39], [4.06, 11.7, 23.2], [4.14, 11.72, 25.62], [2.03, 12.87, 26.77], [6.09, 10.53, 6.96], [0.01, 11.71, 8.22], [0.0, 11.7, 10.64], [6.08, 12.87, 11.46], [6.08, 12.87, 13.88], [8.11, 14.04, 15.14], [6.08, 12.87, 18.71], [4.05, 14.04, 19.97], [8.11, 14.04, 22.39], [8.1, 11.7, 23.19], [8.03, 11.72, 25.62], [6.08, 12.88, 27.0], [6.09, 5.97, 53.52], [4.15, 9.43, 53.33], [8.02, 9.43, 53.33], [8.09, 2.24, 53.18], [4.1, 2.25, 53.18], [2.04, 12.98, 53.22], [6.09, 12.82, 53.17], [2.04, 1.25, 53.03], [4.0, 11.73, 53.03], [4.17, 4.66, 53.08], [8.01, 4.66, 53.08], [0.06, 11.73, 53.02], [2.03, 8.23, 53.15], [6.09, 1.12, 53.0], [6.09, 8.21, 53.15], [2.04, 4.06, 52.04], [2.03, 10.24, 51.89], [0.58, 6.67, 51.96], [3.49, 6.67, 51.96], [6.09, 3.93, 51.81], [2.04, 0.95, 50.7], [6.09, 8.39, 50.78], [7.84, 11.88, 50.67], [4.34, 11.88, 50.67], [6.09, 0.84, 50.66], [2.03, 10.62, 49.66], [6.08, 10.53, 49.77], [2.03, 3.57, 49.74], [4.1, 7.09, 49.72], [4.03, 0.03, 49.69], [0.04, 0.04, 49.69], [8.07, 7.09, 49.72], [6.09, 3.49, 49.56], [2.03, 5.89, 49.18], [6.09, 5.83, 49.16], [0.03, 2.54, 49.06], [4.04, 2.54, 49.06], [3.78, 9.3, 48.86], [0.3, 9.3, 48.85], [2.03, 12.74, 48.75], [6.1, 10.71, 47.45], [4.35, 0.1, 47.35], [7.83, 0.1, 47.35], [8.09, 6.85, 47.14], [4.09, 6.85, 47.15], [2.04, 3.59, 47.01], [6.09, 3.52, 46.95], [2.04, 5.92, 46.52], [4.04, 2.33, 46.51], [4.09, 9.36, 46.5], [8.09, 9.36, 46.49], [0.04, 2.33, 46.51], [2.04, 12.9, 46.44], [6.09, 5.86, 46.47], [6.09, 12.82, 46.46], [2.04, 8.51, 45.58], [2.03, 1.0, 45.55], [0.3, 11.55, 45.56], [3.78, 11.55, 45.57], [6.09, 8.46, 45.53], [2.04, 5.62, 44.19], [7.82, 2.53, 44.16], [4.35, 2.52, 44.15], [6.09, 13.08, 44.17], [6.09, 5.57, 44.14], [2.03, 1.27, 43.25], [6.09, 1.19, 43.27], [2.03, 8.22, 43.25], [4.09, 11.75, 43.22], [4.04, 4.72, 43.23], [0.04, 4.72, 43.23], [8.09, 11.75, 43.21], [6.09, 8.15, 43.2], [2.03, 10.56, 42.77], [6.09, 10.48, 42.71], [0.03, 7.23, 42.58], [4.04, 7.23, 42.58], [3.78, 13.98, 42.38], [0.3, 13.98, 42.37], [2.03, 3.38, 42.27], [6.1, 1.35, 40.96], [4.35, 4.78, 40.86], [7.83, 4.79, 40.86], [8.09, 11.53, 40.66], [4.09, 11.54, 40.67], [2.04, 8.28, 40.52], [6.09, 8.2, 40.47], [2.04, 10.6, 40.04], [4.04, 7.01, 40.03], [4.09, 14.04, 40.01], [8.09, 14.04, 40.01], [0.04, 7.01, 40.03], [2.04, 3.53, 39.96], [6.09, 10.54, 39.99], [6.09, 3.45, 39.98], [2.04, 13.19, 39.1], [2.03, 5.68, 39.07], [0.3, 2.19, 39.08], [3.78, 2.19, 39.09], [6.09, 13.14, 39.05], [2.04, 10.3, 37.71], [6.09, 3.72, 37.68], [7.82, 7.21, 37.67], [4.35, 7.2, 37.67], [6.09, 10.25, 37.66], [2.03, 5.95, 36.77], [6.09, 5.87, 36.79], [2.03, 12.9, 36.77], [4.09, 2.39, 36.73], [4.04, 9.4, 36.74], [0.04, 9.4, 36.74], [8.09, 2.39, 36.73], [6.09, 12.84, 36.72], [2.03, 1.2, 36.28], [6.09, 1.12, 36.23], [0.03, 11.91, 36.1], [4.04, 11.91, 36.09], [3.78, 4.62, 35.9], [0.3, 4.62, 35.89], [2.03, 8.06, 35.79], [6.1, 6.03, 34.48], [4.35, 9.46, 34.38], [7.83, 9.47, 34.38], [8.05, 2.22, 34.14], [4.13, 2.22, 34.14], [2.03, 12.96, 34.05], [6.09, 12.88, 34.04], [2.04, 1.28, 33.71], [4.02, 11.69, 33.54], [4.09, 4.7, 33.56], [8.09, 4.7, 33.55], [0.05, 11.69, 33.54], [2.03, 8.23, 33.48], [6.09, 1.15, 33.49], [6.09, 8.15, 33.55], [2.04, 3.86, 32.58], [2.04, 10.38, 32.51], [0.3, 6.89, 32.56], [3.77, 6.89, 32.57], [6.09, 3.84, 32.53], [2.04, 0.77, 31.47], [7.6, 12.03, 31.25], [4.57, 12.03, 31.25], [6.09, 8.49, 31.29], [6.09, 0.83, 31.13], [2.03, 10.59, 30.19], [6.09, 10.55, 30.12], [2.04, 3.58, 30.26], [4.11, 7.03, 30.24], [3.95, 0.05, 30.24], [0.12, 0.06, 30.25], [8.06, 7.03, 30.23], [6.09, 3.46, 30.24], [2.03, 5.91, 29.88], [6.09, 5.79, 29.83], [0.05, 2.47, 29.83], [4.02, 2.47, 29.83], [3.94, 9.33, 29.73], [0.13, 9.33, 29.72], [2.03, 12.82, 29.5]], "relaxed_positions_A": [[0.01, 0.0, 6.96], [2.03, 1.17, 8.22], [2.03, 1.17, 10.64], [0.0, 2.34, 11.46], [8.11, 2.34, 13.88], [2.03, 3.51, 15.14], [0.0, 2.34, 18.71], [6.08, 3.51, 19.97], [2.03, 3.51, 22.39], [2.03, 1.17, 23.18], [2.03, 1.23, 25.61], [8.1, 2.35, 26.87], [4.06, 0.0, 6.96], [6.09, 1.17, 8.22], [6.08, 1.17, 10.64], [4.05, 2.34, 11.46], [4.05, 2.34, 13.88], [6.08, 3.51, 15.14], [4.05, 2.34, 18.71], [2.03, 3.51, 19.97], [6.08, 3.51, 22.39], [6.08, 1.17, 23.2], [6.08, 1.13, 25.63], [4.06, 2.35, 26.87], [2.03, 3.51, 6.96], [4.06, 4.68, 8.22], [4.05, 4.68, 10.64], [2.03, 5.85, 11.46], [2.03, 5.85, 13.88], [4.05, 7.02, 15.14], [2.03, 5.85, 18.71], [0.0, 7.02, 19.97], [4.05, 7.02, 22.39], [4.05, 4.68, 23.19], [4.05, 4.68, 25.62], [2.03, 5.86, 26.87], [0.01, 7.02, 6.96], [2.03, 8.19, 8.22], [2.03, 8.19, 10.64], [0.0, 9.36, 11.46], [8.11, 9.36, 13.88], [2.03, 10.53, 15.14], [0.0, 9.36, 18.71], [6.08, 10.53, 19.97], [2.03, 10.53, 22.39], [2.03, 8.19, 23.18], [2.03, 8.19, 25.6], [0.0, 9.37, 26.84], [6.09, 3.51, 6.96], [0.01, 4.68, 8.22], [0.0, 4.68, 10.64], [6.08, 5.85, 11.46], [6.08, 5.85, 13.88], [8.11, 7.02, 15.14], [6.08, 5.85, 18.71], [4.05, 7.02, 19.97], [8.11, 7.02, 22.39], [8.11, 4.68, 23.19], [0.0, 4.68, 25.62], [6.08, 5.85, 26.87], [4.06, 7.02, 6.96], [6.09, 8.19, 8.22], [6.08, 8.19, 10.64], [4.05, 9.36, 11.46], [4.05, 9.36, 13.88], [6.08, 10.53, 15.14], [4.05, 9.36, 18.71], [2.03, 10.53, 19.97], [6.08, 10.53, 22.39], [6.08, 8.19, 23.18], [6.08, 8.18, 25.61], [4.05, 9.37, 26.84], [2.03, 10.53, 6.96], [4.06, 11.71, 8.22], [4.05, 11.7, 10.64], [2.03, 12.87, 11.46], [2.03, 12.87, 13.88], [4.05, 14.04, 15.14], [2.03, 12.87, 18.71], [0.0, 14.04, 19.97], [4.05, 14.04, 22.39], [4.06, 11.7, 23.19], [4.14, 11.73, 25.62], [2.03, 12.87, 26.76], [6.09, 10.53, 6.96], [0.01, 11.71, 8.22], [0.0, 11.7, 10.64], [6.08, 12.87, 11.46], [6.08, 12.87, 13.88], [8.11, 14.04, 15.14], [6.08, 12.87, 18.71], [4.05, 14.04, 19.97], [8.11, 14.04, 22.39], [8.1, 11.7, 23.19], [8.03, 11.73, 25.62], [6.08, 12.89, 27.0], [6.09, 5.99, 53.55], [4.15, 9.44, 53.36], [8.02, 9.45, 53.36], [8.08, 2.26, 53.21], [4.09, 2.26, 53.21], [2.03, 13.0, 53.25], [6.08, 12.84, 53.2], [2.04, 1.26, 53.06], [4.0, 11.75, 53.06], [4.16, 4.68, 53.11], [8.01, 4.68, 53.11], [0.06, 11.75, 53.05], [2.03, 8.24, 53.18], [6.09, 1.14, 53.03], [6.08, 8.23, 53.18], [2.03, 4.07, 52.07], [2.03, 10.26, 51.92], [0.58, 6.69, 51.99], [3.48, 6.69, 51.99], [6.09, 3.94, 51.84], [2.03, 0.97, 50.73], [6.09, 8.4, 50.81], [7.83, 11.89, 50.7], [4.34, 11.9, 50.7], [6.09, 0.85, 50.69], [2.03, 10.64, 49.69], [6.08, 10.55, 49.8], [2.03, 3.58, 49.77], [4.1, 7.1, 49.75], [4.03, 0.05, 49.72], [0.04, 0.05, 49.72], [8.07, 7.11, 49.75], [6.08, 3.5, 49.59], [2.03, 5.9, 49.21], [6.08, 5.84, 49.19], [0.03, 2.56, 49.09], [4.03, 2.56, 49.09], [3.77, 9.31, 48.89], [0.29, 9.31, 48.88], [2.02, 12.75, 48.78], [6.09, 10.72, 47.48], [4.34, 0.11, 47.38], [7.83, 0.12, 47.38], [8.09, 6.87, 47.17], [4.08, 6.87, 47.18], [2.04, 3.61, 47.04], [6.09, 3.54, 46.98], [2.04, 5.94, 46.55], [4.04, 2.34, 46.54], [4.09, 9.37, 46.53], [8.09, 9.38, 46.52], [0.04, 2.35, 46.54], [2.03, 12.91, 46.47], [6.09, 5.87, 46.5], [6.09, 12.83, 46.49], [2.03, 8.53, 45.61], [2.03, 1.02, 45.58], [0.3, 11.57, 45.59], [3.77, 11.57, 45.6], [6.09, 8.48, 45.56], [2.04, 5.64, 44.22], [7.82, 2.55, 44.19], [4.35, 2.54, 44.18], [6.09, 13.1, 44.2], [6.08, 5.59, 44.17], [2.03, 1.29, 43.28], [6.09, 1.21, 43.3], [2.03, 8.24, 43.28], [4.09, 11.77, 43.25], [4.04, 4.73, 43.26], [0.03, 4.74, 43.26], [8.08, 11.77, 43.24], [6.08, 8.17, 43.23], [2.03, 10.57, 42.8], [6.08, 10.5, 42.74], [0.03, 7.24, 42.61], [4.03, 7.24, 42.61], [3.77, 14.0, 42.41], [0.29, 14.0, 42.4], [2.02, 3.39, 42.3], [6.09, 1.36, 40.99], [4.34, 4.8, 40.9], [7.83, 4.8, 40.89], [8.09, 11.55, 40.69], [4.08, 11.55, 40.7], [2.04, 8.29, 40.55], [6.09, 8.22, 40.5], [2.04, 10.62, 40.07], [4.04, 7.02, 40.06], [4.09, 14.06, 40.04], [8.09, 14.06, 40.04], [0.04, 7.03, 40.06], [2.03, 3.55, 39.99], [6.09, 10.56, 40.02], [6.09, 3.47, 40.01], [2.03, 13.21, 39.13], [2.03, 5.7, 39.1], [0.3, 2.21, 39.11], [3.77, 2.21, 39.12], [6.09, 13.16, 39.08], [2.04, 10.32, 37.74], [6.09, 3.74, 37.71], [7.82, 7.23, 37.7], [4.35, 7.22, 37.7], [6.08, 10.27, 37.69], [2.03, 5.97, 36.8], [6.09, 5.89, 36.82], [2.03, 12.92, 36.8], [4.09, 2.41, 36.76], [4.04, 9.41, 36.77], [0.03, 9.42, 36.77], [8.08, 2.41, 36.76], [6.08, 12.85, 36.75], [2.03, 1.21, 36.31], [6.08, 1.14, 36.26], [0.03, 11.92, 36.13], [4.03, 11.93, 36.12], [3.77, 4.64, 35.93], [0.29, 4.64, 35.92], [2.02, 8.08, 35.82], [6.09, 6.05, 34.51], [4.34, 9.48, 34.41], [7.83, 9.49, 34.41], [8.06, 2.2, 34.17], [4.11, 2.2, 34.18], [2.03, 12.96, 34.08], [6.09, 12.9, 34.11], [2.03, 1.26, 33.69], [4.03, 11.7, 33.55], [4.08, 4.7, 33.58], [8.1, 4.7, 33.57], [0.04, 11.7, 33.55], [2.03, 8.24, 33.5], [6.09, 1.16, 33.5], [6.09, 8.17, 33.58], [2.04, 3.9, 32.58], [2.03, 10.38, 32.54], [0.31, 6.89, 32.58], [3.76, 6.89, 32.58], [6.09, 3.86, 32.56], [2.03, 0.73, 31.46], [7.56, 12.06, 31.29], [4.61, 12.05, 31.29], [6.09, 8.53, 31.33], [6.09, 0.76, 31.17], [2.03, 10.58, 30.2], [6.09, 10.56, 30.09], [2.03, 3.58, 30.26], [4.1, 7.03, 30.25], [3.97, 0.04, 30.2], [0.1, 0.04, 30.2], [8.08, 7.03, 30.24], [6.09, 3.49, 30.26], [2.03, 5.91, 29.96], [6.09, 5.81, 29.95], [0.04, 2.47, 29.99], [4.03, 2.47, 29.99], [3.95, 9.33, 29.84], [0.12, 9.33, 29.83], [2.03, 12.8, 29.56]], "largest_force_eV_per_A": 0.012}, "notes_on_the_results": {"warnings": ["In r²SCAN's narrower gaps the two crystals' bands overlap, so charge that passes between them may make the offsets too small."]}, "run_times": ["structure search with the learned potential PET-MAD and D3 (256 atoms): 642 s on 16 vCPUs (AMD EPYC).", "r²SCAN+rVV10 potentials and edges of a bulk crystal in our DFT code, 2 runs (6 to 40 atoms): 5 to 21 s each on 16 vCPUs (AMD EPYC).", "HSE06 band edges of a bulk crystal in our DFT code (6 atoms): 15 s on 16 vCPUs (AMD EPYC).", "HSE06 band edges of a bulk crystal in our DFT code (40 atoms): 12 s on 60 vCPUs (AMD EPYC).", "r²SCAN+rVV10 relaxation of a slab in our DFT code, 5 runs (96 to 256 atoms): 121 to 1,300 s each on 16 vCPUs (AMD EPYC, Intel Xeon).", "r²SCAN+rVV10 single point of a slab in our DFT code, 2 runs (256 atoms): 301 s each on 60 vCPUs (AMD EPYC, Intel Xeon).", "r²SCAN+rVV10 single point of a slab in our DFT code, 3 runs (96 to 160 atoms): 94 to 231 s each on 16 vCPUs (AMD EPYC, Intel Xeon)."]}